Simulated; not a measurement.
{"film": "amorphous In–Ga–Zn oxide (In:Ga:Zn = 1:3:6)", "defect": "one added O", "series": "Added O atoms in amorphous In–Ga–Zn oxide (In:Ga:Zn = 1:3:6), from site to site", "method": "Plane-wave PAW DFT in our DFT code, at the one k-point (¼, ¼, ¼) and at the film's own fixed lattice. r²SCAN found the structures, with the middle of a smooth cutoff at 330 eV in the searches and then at 540 eV. HSE06, DD-PBE0 and HISS are single points at those structures, at 510 eV. DD-PBE0 has 1/ε∞ = 0.288 of exact exchange, by the film's calculated ε∞, and HISS is a double range-separated hybrid. An even number of electrons was relaxed without spin, and then tested for a lower magnetic state in r²SCAN, but in the hybrids only at a peroxide's saddles with a narrow gap. \"HSE06, relaxed\" is no single point, but has each structure converged again in HSE06. At each charge DFT relaxed starting structures about the site. Where a first round of those gave a form of the wanted sort, with an even number of electrons, a learned potential proposed more. The lowest form of that sort was taken, which needn't be the lowest in the cell. Where hops were searched, it then settled, step by step, into any lower minimum that it reaches with its charge kept, either over less than 0.2 eV or, if that minimum is no hop away, by a way no higher than its lowest hop. The film wasn't annealed about it. At −2 the added O is an oxide ion like the rest, and is taken to be the one that is left over when all O are matched to the perfect film's sites by the least movement. At 0 two O are bonded, as a peroxide. The first starts lay within about 3.5 Å of the chosen O, and were followed wherever they relaxed to. The charge −1, which has one hole within 4.2 Å of the added O, was searched from their forms. A single hole counts as trapped if two atoms have at least 0.45 of its spin in r²SCAN, by Hirshfeld's moments. r²SCAN tends to spread a hole, and to distort the film too little about it. It may find none where a hybrid would, and the hybrids' single points may bind one too weakly. That, or a missed form, would make the correlation energy U too low. So a hole was also relaxed in HSE06 directly, with the metals pushed back from one O near the defect, and the spin set there. It began from r²SCAN's lowest minimum, or from the form with no hole, and r²SCAN's starts may include its result. In \"HSE06, relaxed\", levels and comparisons between sites take the lower of the two forms, unless that hole went over 4.2 Å away. Where it's over 0.1 eV the lower, those comparisons leave out the other methods' values that involve this charge, as a film's means always do. They leave out those values in every method where HSE06's hole didn't stay at the defect, and r²SCAN's lies over 0.2 eV above one that spread or went elsewhere. A hop moves the defect by over 1.5 Å, or changes which anions are bonded to each other. It keeps its charge all the way, and in r²SCAN has a barrier back of at least 0.15 eV. Ways on which the charge leaves for a band weren't aimed at, and don't count. An oxide ion often moves by pushing on the next, so any O within 3 Å of it may make that move. But where the spare's own place moves no more than 1.5 Å, it's called a rearrangement, and isn't ranked among the ion's hops. A peroxide's paths were searched without spin, so a lower one on which its two holes part would be missed. A hop's barrier is r²SCAN's highest saddle over the start, with no zero-point energy or correction for images. Where it has several, those within 0.1 eV of that one were tested too, and some lower ones, as where its prefactor is large. So was every saddle at which a peroxide's bond is over 1.6 Å long, or shared with a third O, as the hybrids raise those. Its rate adds the waiting time over any of them that lengthens the wait by a quarter or more in some method. An untested one may still be the slowest. A rate is along that one way, and counts no time in any minimum but the start. A hop's end may fall further. A single hop may be undone, so these aren't the activation energies of diffusion. Climbing-image nudged elastic bands (NEBs) ran towards the likeliest neighbouring minima. A saddle was sought at each hump, and any that converged was relaxed down both sides, until saddles, or NEBs with no hump, joined the two ends, or a few rounds had run. The lowest hops found are given, with each sort of end in turn. Rates are from harmonic transition-state theory with quantum modes and no thermal expansion, times Skodje and Truhlar's tunnelling factor for a parabolic barrier. A prefactor is one saddle's rate divided by exp(−barrier/kT), so it includes the zero-point energy, which the barrier leaves out. Every method's rate has r²SCAN's prefactor, in which any other mode within 15 cm⁻¹ of zero counts as 15. The modes are the whole cell's, at the lower cutoff. Structures and charges are r²SCAN's. A way that was still unjoined after a few rounds of NEBs was dropped, unless those put it under every joined hop, in which case more were run. In, Ga and Zn count as bonded to O, F or N within 2.65, 2.35 and 2.5 Å, and to Cl within 0.35 more. Two anions are bonded within 2.1 Å, or 2.3 with Cl. A metal's count of O leaves out an added O₂. Its bond to O is broken or made if it passes that length by 0.15 Å on both sides.", "film's_making": "The film is modelled by 8 cubic, periodic and stoichiometric cells of 154 atoms, with no surface and no hydrogen of their own. A learned potential cooled each from a melt, at 10 K/ps from 1,900 to 700 K, at no pressure. r²SCAN relaxed the cells to zero pressure, though a cube keeps a shear stress of about 1 GPa, and aged them: it put a vacancy (neutral, and +2) or a proton at each O, or a hydride beside each metal atom, relaxed, undid that and relaxed again, and kept any form that was over 0.04 eV lower with no O–O or metal–metal bond. A wider search can still find lower ones. A sputtered or ALD film isn't made so, and its structure may differ.", "known_errors": "At 14 sites of seven such defects in two compositions, r²SCAN's search was repeated with about twice the starts and paths. Two, of F and Cl in an O's place, found lower starts and hadn't ended. Of the others' 14 lowest barriers, eight stayed within 0.05 eV, and six fell, by 3 to 23%, so a lower hop is often missed. Converged again in cells four times as large, in r²SCAN at the lower cutoff, 13 barriers moved by 0.06 eV (root mean square; 4% of their mean), and one of them by about 20%. Another, which moves 26 atoms, didn't converge there. At the same structures, 94 r²SCAN barriers, none of them O₂'s, differed in VASP by 0.05 eV (root mean square; 4% of their mean), and the oxide ion's by 9%. Against the RPA at the same structures, 131 barriers of F, Cl, N₂ and the oxide ion differed by 8% in r²SCAN, 4% in HSE06, 5% in DD-PBE0 and 14% in HISS (root mean squares, over their mean of 1.3 eV). But 31 of a peroxide were on average 5% under the RPA's in r²SCAN, and 28% over it in HSE06, 33% in DD-PBE0 and 55% in HISS. These defects' prefactors weren't tested, and nor was the harmonic approximation.", "lab_check": "We know of no measured barrier or rate that is surely this defect's, so these values are unchecked.", "cell": {"atoms": "In7 Ga21 Zn42 O84", "side_Å": 12.53, "film's_density_g/cm³": 5.44}, "site": "cell 1, site 139, an O that was chosen at random, apart from its cell's others", "charges": [{"charge": "−2", "start": {"it_is": "an oxide ion", "its_anions": [{"atom": "O", "its_metals_(and_how_many_O_each_has)": "Ga at 1.83 Å (4 O), Ga at 1.98 Å (4 O), In at 2.15 Å (5 O)", "Bader_charge_e": -1.33}]}, "other_charges'_lowest_forms,_with_electrons_at_the_conduction_edge": {"0": {"away_Å": 4.4, "over_this_start,_with_that_move_but_no_barrier_eV": {"r²SCAN": 2.26, "HSE06": 2.59, "DD-PBE0": 3.43, "HISS": 3.09, "HSE06, relaxed": 2.65}}, "−1": {"away_Å": 0.3, "over_this_start,_with_that_move_but_no_barrier_eV": {"HSE06, relaxed": 1.88}}}, "search": "22 relaxations at neighbouring places, 18 NEBs and 19 saddles, some of which may be the same", "hops": [{"hop": "the spare oxide ion moves on", "the_spare's_place_moves,_whichever_O_takes_it,_by_Å": 1.95, "saddles_on_the_way": 3, "film's_change": {"furthest_move": "O by 1.95 Å", "move_over_0.5_Å": "7 O, 3 Ga and 3 Zn", "bonds_broken": "3 Ga–O and 3 Zn–O", "bonds_made": "3 Ga–O and 4 Zn–O"}, "saddle": {"its_unstable_mode_moves_most": "O", "moving_O's_metals": "Ga at 1.87 Å (5 O), In at 2.05 Å (5 O)", "atoms_within_3.5_Å_of_the_moving_O_xyz": "O 0.00 0.00 0.00; Ga -0.22 -1.86 -0.08; In -1.85 0.58 0.69; Ga 2.00 -0.71 1.66; O -1.82 -1.55 1.29; O 1.31 -2.20 0.92; O 0.22 -1.93 -1.99; Zn -0.94 -0.62 -2.78; O -1.27 2.57 1.15; Ga 2.32 2.17 -0.17; O 2.81 0.90 1.19; O -2.56 1.41 -1.37; O 2.00 1.72 -1.87", "imaginary_wavenumber_cm⁻¹": 141}, "end": {"it_is": "an oxide ion", "its_anions": [{"atom": "O", "its_metals_(and_how_many_O_each_has)": "Ga at 1.88 Å (5 O), Zn at 1.94 Å (4 O), In at 2.07 Å (6 O)", "Bader_charge_e": -1.27}]}, "end_over_the_start_eV": {"r²SCAN": 0.58, "HSE06": 0.55, "DD-PBE0": 0.51, "HISS": 0.39, "HSE06, relaxed": 0.55}, "barrier_eV": {"r²SCAN": 1.32, "HSE06": 1.33, "DD-PBE0": 1.32, "HISS": 1.3, "HSE06, relaxed": 1.34}, "barrier's_range_across_methods": {"eV": 0.03, "percent_of_their_mean": 3}, "zero-point_change_eV": 0.01, "rates": {"100 °C": {"prefactor_THz": 30.0, "log10_of_the_rate_per_second": {"r²SCAN": -4.4, "HSE06": -4.5, "DD-PBE0": -4.4, "HISS": -4.1, "HSE06, relaxed": -4.6}, "range_in_decades": 0.5}, "250 °C": {"prefactor_THz": 38.0, "log10_of_the_rate_per_second": {"r²SCAN": 0.8, "HSE06": 0.8, "DD-PBE0": 0.8, "HISS": 1.0, "HSE06, relaxed": 0.7}, "range_in_decades": 0.3}, "400 °C": {"prefactor_THz": 43.0, "log10_of_the_rate_per_second": {"r²SCAN": 3.7, "HSE06": 3.7, "DD-PBE0": 3.7, "HISS": 3.9, "HSE06, relaxed": 3.6}, "range_in_decades": 0.3}}, "notes": ["Much of the cell rearranges on the way, so its barrier and prefactor may depend strongly on the cell's size."]}, {"hop": "the spare oxide ion moves on", "the_spare's_place_moves,_whichever_O_takes_it,_by_Å": 4.76, "saddles_on_the_way": 2, "film's_change": {"furthest_move": "O by 3.05 Å", "move_over_0.5_Å": "9 O, 4 Zn, 3 Ga and 1 In", "bonds_broken": "1 In–O, 4 Ga–O and 4 Zn–O", "bonds_made": "1 In–O, 3 Ga–O and 5 Zn–O"}, "saddle": {"its_unstable_mode_moves_most": "O", "moving_O's_metals": "Ga at 1.76 Å (4 O), Ga at 1.84 Å (5 O)", "atoms_within_3.5_Å_of_the_moving_O_xyz": "O 0.00 0.00 0.00; Ga 1.12 0.09 1.36; Ga -1.30 -1.27 -0.23; O -0.98 -1.03 -2.25; O -1.15 -1.92 1.63; O 1.99 1.75 0.99; O 1.31 1.91 -1.94; O -3.05 -0.61 0.04; Zn 0.80 -1.19 -2.80; O 0.58 0.35 3.16; O 2.22 -1.33 1.95; Ga 1.43 2.88 -0.48; Zn 0.59 -2.68 1.93", "imaginary_wavenumber_cm⁻¹": 45}, "end": {"it_is": "an oxide ion", "its_anions": [{"atom": "O", "its_metals_(and_how_many_O_each_has)": "Zn at 1.89 Å (4 O), Zn at 1.93 Å (4 O), Zn at 1.94 Å (4 O)", "Bader_charge_e": -1.29}]}, "end_over_the_start_eV": {"r²SCAN": 0.64, "HSE06": 0.62, "DD-PBE0": 0.56, "HISS": 0.37, "HSE06, relaxed": 0.62}, "barrier_eV": {"r²SCAN": 1.35, "HSE06": 1.37, "DD-PBE0": 1.36, "HISS": 1.32, "HSE06, relaxed": 1.37}, "barrier's_range_across_methods": {"eV": 0.05, "percent_of_their_mean": 4}, "zero-point_change_eV": 0.01, "rates": {"100 °C": {"prefactor_THz": 30.0, "log10_of_the_rate_per_second": {"r²SCAN": -4.7, "HSE06": -5.0, "DD-PBE0": -4.9, "HISS": -4.3, "HSE06, relaxed": -5.0}, "range_in_decades": 0.7}, "250 °C": {"prefactor_THz": 37.0, "log10_of_the_rate_per_second": {"r²SCAN": 0.6, "HSE06": 0.4, "DD-PBE0": 0.5, "HISS": 0.9, "HSE06, relaxed": 0.4}, "range_in_decades": 0.5}, "400 °C": {"prefactor_THz": 41.0, "log10_of_the_rate_per_second": {"r²SCAN": 3.5, "HSE06": 3.4, "DD-PBE0": 3.4, "HISS": 3.8, "HSE06, relaxed": 3.4}, "range_in_decades": 0.4}}, "notes": ["Much of the cell rearranges on the way, so its barrier and prefactor may depend strongly on the cell's size."]}], "barriers_of_the_other_hops_that_were_found,_in_r²SCAN_at_the_lower_cutoff_eV": [1.52, 1.67, 1.97, 2.08, 2.51]}, {"charge": "0", "start": {"it_is": "a peroxide ion", "bonds": ["O–O at 1.478 Å"], "its_anions": [{"atom": "O", "its_metals_(and_how_many_O_each_has)": "Zn at 2.00 Å (5 O), In at 2.17 Å (5 O)", "Bader_charge_e": -0.68}, {"atom": "O", "its_metals_(and_how_many_O_each_has)": "Ga at 1.92 Å (4 O), In at 2.37 Å (6 O)", "Bader_charge_e": -0.73}]}, "other_charges'_lowest_forms,_with_electrons_at_the_conduction_edge": {"−1": {"away_Å": 4.1, "over_this_start,_with_that_move_but_no_barrier_eV": {"HSE06, relaxed": -0.77}}, "−2": {"away_Å": 4.4, "over_this_start,_with_that_move_but_no_barrier_eV": {"r²SCAN": -2.26, "HSE06": -2.59, "DD-PBE0": -3.43, "HISS": -3.09, "HSE06, relaxed": -2.65}}}, "search": "36 relaxations at neighbouring places, 13 NEBs and 17 saddles, some of which may be the same", "hops": [{"hop": "the O–O bond passes to another pair of O", "saddles_on_the_way": 3, "film's_change": {"furthest_move": "O by 1.95 Å", "move_over_0.5_Å": "3 O", "bonds_broken": "2 In–O", "bonds_made": "2 In–O and 3 Zn–O"}, "saddle": {"its_unstable_mode_moves_most": "O", "bonds": ["O–O at 1.936 Å", "O–O at 1.897 Å"], "its_anions": [{"atom": "O", "its_metals_(and_how_many_O_each_has)": "Zn at 1.93 Å (4 O), In at 2.19 Å (7 O), In at 2.19 Å (6 O)", "Bader_charge_e": -1.01}, {"atom": "O", "its_metals_(and_how_many_O_each_has)": "Zn at 2.15 Å (5 O), In at 2.16 Å (6 O), In at 2.35 Å (7 O)", "Bader_charge_e": -0.7}, {"atom": "O", "its_metals_(and_how_many_O_each_has)": "Ga at 1.87 Å (4 O), Zn at 2.11 Å (5 O), In at 2.12 Å (5 O)", "Bader_charge_e": -1.07}], "moving_O's_metals": "Zn at 2.15 Å (5 O), In at 2.16 Å (6 O), In at 2.35 Å (7 O)", "atoms_within_3.5_Å_of_the_moving_O_xyz": "O 0.00 0.00 0.00; O 0.84 0.47 -1.64; O -1.07 -0.18 1.61; Zn -0.73 -0.94 -1.79; In 1.08 -0.54 1.79; In -2.01 1.20 0.19; O -0.54 2.67 0.17; O -1.93 0.66 -1.85; Zn -1.60 -1.97 1.15; O -1.48 -2.43 -0.75; O 2.82 -0.94 0.54; O 0.43 -2.59 1.50; Ga 1.77 2.08 -1.41; Ga 0.87 2.63 1.34; O 1.42 1.41 2.65", "imaginary_wavenumber_cm⁻¹": 264}, "end": {"it_is": "a peroxide ion", "bonds": ["O–O at 1.541 Å"], "its_anions": [{"atom": "O", "its_metals_(and_how_many_O_each_has)": "Zn at 1.96 Å (4 O), In at 2.19 Å (7 O), In at 2.40 Å (6 O)", "Bader_charge_e": -0.75}, {"atom": "O", "its_metals_(and_how_many_O_each_has)": "In at 2.10 Å (6 O), Zn at 2.19 Å (5 O), In at 2.51 Å (7 O)", "Bader_charge_e": -0.71}]}, "end_over_the_start_eV": {"r²SCAN": 0.67, "HSE06": 0.74, "DD-PBE0": 0.75, "HISS": 0.84, "HSE06, relaxed": 0.72}, "barrier_eV": {"r²SCAN": 1.08, "HSE06": 1.48, "DD-PBE0": 1.57, "HISS": 1.87, "HSE06, relaxed": 1.48}, "barrier's_range_across_methods": {"eV": 0.8, "percent_of_their_mean": 53}, "zero-point_change_eV": -0.06, "rates": {"100 °C": {"prefactor_THz": 60.0, "log10_of_the_rate_per_second": {"r²SCAN": -0.8, "HSE06": -6.2, "DD-PBE0": -7.5, "HISS": -11.5, "HSE06, relaxed": -6.2}, "range_in_decades": 10.8}, "250 °C": {"prefactor_THz": 44.0, "log10_of_the_rate_per_second": {"r²SCAN": 3.3, "HSE06": -0.6, "DD-PBE0": -1.5, "HISS": -4.4, "HSE06, relaxed": -0.6}, "range_in_decades": 7.7}, "400 °C": {"prefactor_THz": 39.0, "log10_of_the_rate_per_second": {"r²SCAN": 5.5, "HSE06": 2.5, "DD-PBE0": 1.8, "HISS": -0.4, "HSE06, relaxed": 2.5}, "range_in_decades": 6.0}}}], "barriers_of_the_other_hops_that_were_found,_in_r²SCAN_at_the_lower_cutoff_eV": [1.19, 1.5, 1.9, 2.1], "notes": ["In r²SCAN, HSE06, DD-PBE0, HISS and relaxed HSE06, another charge's lowest form lies under the top of every hop that was found, so it may sooner change its charge in a film that has free electrons. Doing so in place may take more."]}], "note_on_the_runs": "A run of rough relaxations has up to four, with the time of all and the steps of the longest.", "run_times": ["rough r²SCAN relaxations of a search, in our DFT code, 15 runs (155 atoms): 172 to 2,142 s each on 4 vCPUs (AMD EPYC, Intel Xeon).", "rough r²SCAN bands, with their saddles and descents, in our DFT code, 31 runs (155 atoms): 334 to 3,599 s each on 4 vCPUs (AMD EPYC, Intel Xeon).", "r²SCAN saddle search and single point, in our DFT code, 3 runs (155 atoms): 251 to 416 s each on 8 vCPUs (AMD EPYC, Intel Xeon).", "single points in HSE06, DD-PBE0, HISS, with the search for lower states, in our DFT code, 6 runs (155 atoms): 638 to 1,516 s each on 16 vCPUs (AMD EPYC, Intel Xeon).", "HSE06 saddle search and single point, in our DFT code, 3 runs (155 atoms): 556 to 1,499 s each on 16 vCPUs (AMD EPYC, Intel Xeon).", "r²SCAN relaxation and single point, in our DFT code, 3 runs (155 atoms): 158 to 333 s each on 8 vCPUs (AMD EPYC, Intel Xeon).", "HSE06 relaxation and single point, in our DFT code, 3 runs (155 atoms): 787 to 881 s each on 16 vCPUs (Intel Xeon).", "the whole cell's rough r²SCAN force constants, by finite differences, in our DFT code, 5 runs (155 atoms): 156 to 191 s each on one H100."]}